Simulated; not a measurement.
{"title": "Electromigration barriers: the Al antisite with a vacancy in RhAl", "crystal": {"formula": "RhAl", "structure": "CsCl type", "space group": "Pm-3m (221)", "r²SCAN conventional cell's edges in Å, and its angles": [2.978, 2.978, 2.978, 90.0, 90.0, 90.0]}, "method": "Plane-wave PAW DFT in our DFT code, in a periodic cell of 108 sites, at the perfect crystal's lattice at 0 K, with no spin–orbit coupling or zero-point energy. The learned potential PET-MAD proposed the starting structures, and gives none of the values. Structures and vibrations are r²SCAN's, without spin, with 0.25 eV of Gaussian smearing and k-points about 0.25 Å⁻¹ apart. Energies are single points on an interpolated mesh that is three times as fine, extrapolated from 0.15 eV of smearing to none, each with a search for lower electronic and magnetic states at 0.35 Å⁻¹. PBEsol and RPBE take those structures, scaled to their own volumes of the crystal. The smooth cutoff's middle is 450 eV in r²SCAN and 360 eV in the others. Each energy is corrected to zero pressure, by r²SCAN's stress and bulk modulus. The vibrations of form 2 were run separately, in 4 minutes on an H100, and aren't among its listed runs.", "lab_check": "This method missed its lab check. The main method differed from the measured values of 12 energies of vacancies' formation and migration by 12% on average; 5 elements' activation energies of self-diffusion by 3% on average; 5 elements' diffusion coefficients at high temperatures by a factor of 6.9 on average (all too low); 7 tracers' activation energies in compounds by 27% on average (5 too high); and 4 tracers' diffusion coefficients in compounds by a factor of 110 on average (all too low). Those are in Al, Co, Cu, Mo, MoSi2, Ni2Si, Ni3Al, NiAl, TiAl and W, and we found no firm value for Ru, Rh or Ir. Only the compounds' tracers were outside our limits. Compounds were taken as exactly stoichiometric, though a slight excess of one element can move their energies by more than these misses.", "our_tests": "In r²SCAN, in five or six crystals of high symmetry, cells of over twice the size moved 24 single defects' formation energies by 2% on average (0.13 eV at most), and 10 vacancies' barriers by 2% (0.08 eV). One of those cells' 9 searches for an interstitial missed its lowest form, by 0.2 eV. Denser k-points moved such energies by under 1% on average, and prefactors by up to threefold. A second search, on another potential, repeated 20 of 20 defects' barriers, and VASP's single points differed on 13 by under 1% on average (0.04 eV at most). A search can still miss a lower form or route. ", "about": "As this defect travels it carries 1 Al atom with it and 2 Rh atoms the other way. A migration barrier is the highest saddle of the lowest route found on which the defect advances without end, over the lowest form that has the same atoms, which needn't lie on that route. How much it carries depends on its number too, so the activation energy adds its formation energy, with atoms taken from or given to the bulk. That is an effective energy at 300 °C, with the chemical potentials that the bulk's single defects set at the exact composition. Rates are from classical harmonic transition-state theory, with the forms in equilibrium with each other, and are poor for barriers under about 0.15 eV. All methods use r²SCAN's vibrations of all the free atoms, in which any mode under 1.0 THz counts as that, but for a saddle's unstable one. Diffusion is that of a walk on the listed hops. A hop with no prefactor of its own takes that of r²SCAN's limiting one, and a form with no vibrations of its own takes the entropy of r²SCAN's lowest. The walk's count of parallel paths can be threefold off. The temperatures stand for a working chip, an accelerated test and the hottest step in making its wiring, at zero pressure. The current's force isn't calculated here. Lengths are in Å, volumes in Å³, charges in e and moments in μB. Bader charges are rough, and are left out where the program found their basins unstable.", "search": {"about": "The potential tried hops of near atoms of either element into an empty site, and of two in a chain where one alone fell back. The defect had to stay within about 5 Å across, with at most three further misplaced atoms or empty sites. It sought no saddle over 7 eV. r²SCAN screened the likely hops by single points, and refined the lowest routes by climbing-image elastic bands.", "on the potential": {"forms": 40, "elastic bands": 68}, "in r²SCAN": {"single points": 13, "relaxations": 3, "elastic bands": 5}}, "effective formation energy of its lowest form, eV": {"r²SCAN": 3.71, "PBEsol": 3.86, "RPBE": 3.41, "spread": "0.46 eV, or 12% of their mean size"}, "binding energy of form 1 against its parts far apart (Rh vacancy and Al on Rh's site), in eV, positive if bound": {"r²SCAN": 0.17, "PBEsol": 0.16, "RPBE": 0.14}, "supercell": [[8.9356, 8.9356, 0.0], [8.9356, 0.0, 8.9356], [8.9356, -8.9356, 0.0]], "perfect crystal, in r²SCAN": {"Al": {"mean Bader charge": 2.15, "mean Bader volume": 4.8}, "Rh": {"mean Bader charge": -2.15, "mean Bader volume": 21.7}}, "forms, with energies over each method's lowest": [{"form": 1, "energy, eV": {"r²SCAN": 0.0, "PBEsol": 0.0, "RPBE": 0.0}, "in r²SCAN": {"parts": [{"part": "Rh vacancy", "neighbours": {"Al": "2 at 2.42, 2 at 2.47, 4 at 2.49", "Rh": "6 at 3.02"}, "neighbours in the perfect cell": {"Al": "8 at 2.58", "Rh": "6 at 2.98"}, "neighbours' mean Bader charges": {"Al": 2.05, "Rh": -2.75}}, {"part": "Al on Rh's site", "neighbours": {"Al": "2 at 2.64, 4 at 2.65, 2 at 2.69", "Rh": "2 at 2.88, 2 at 2.91, 2 at 2.99"}, "Bader charge": 1.08, "Bader volume": 9.7}], "the parts' distances from each other, from an antisite's lattice site": [4.21], "structure": {"elements, in order": "Al55Rh52", "positions": [[10.4656, -7.4017, 1.5306], [4.4197, -1.537, 1.432], [4.4688, 1.4809, 1.4843], [13.3998, -7.448, 4.468], [13.4023, -4.4666, 1.4889], [7.4485, -4.4634, 1.482], [7.447, -1.4877, 1.4868], [7.4533, -1.4864, 4.4699], [7.4496, 1.4861, 1.4859], [7.4541, 1.4817, 4.4733], [16.3481, -7.4124, 7.4212], [7.4549, 4.467, 1.4843], [16.3838, -4.464, 4.4679], [16.3373, -1.53, 1.5307], [10.4219, -4.4623, 1.4836], [10.4249, -4.4667, 4.4713], [10.4236, -1.4879, 1.4874], [10.4206, -1.4849, 4.4768], [10.5448, -1.609, 7.4841], [10.4234, 1.4887, 1.4867], [10.4222, 1.4824, 4.4699], [10.4656, 1.5341, 7.405], [10.4727, 4.5161, 1.432], [10.4249, 4.4689, 4.4644], [19.3576, -4.4622, 7.452], [10.5449, 7.3265, 1.4515], [19.3562, -1.4849, 4.4588], [13.4042, -4.4685, 4.4737], [13.3409, -4.4052, 7.5061], [13.3979, -1.4863, 1.4836], [13.4024, -1.4892, 4.4713], [13.3553, -1.537, 7.5035], [13.3991, 1.4871, 1.482], [13.3998, 1.4876, 4.4676], [13.4044, 1.4809, 7.4513], [13.3409, 4.5304, 1.4295], [13.4041, 4.4671, 4.4619], [13.4023, 4.469, 7.4467], [13.4024, 7.4464, 4.4644], [22.3335, -1.4863, 7.452], [16.3842, -4.4633, 7.4535], [16.389, -1.4865, 4.4657], [16.3826, -1.4877, 7.4488], [16.3481, 1.5232, 1.5144], [16.3896, 1.4816, 4.4623], [16.3852, 1.4861, 7.4498], [16.3837, 4.4716, 4.4676], [16.3905, 4.4669, 7.4512], [16.3373, 7.4057, 7.4049], [19.3592, -1.488, 7.4483], [19.3578, 1.4823, 4.4657], [19.359, 1.4886, 7.4488], [19.4083, 4.516, 7.5035], [22.3347, 1.4871, 7.4536], [0.0503, -0.0504, -0.0001], [2.9254, 0.0433, -0.0001], [2.9846, -0.0077, 2.974], [2.9852, 3.0034, 0.0], [5.9436, -5.9436, -0.0001], [5.9875, -2.9748, 0.0], [5.9539, -2.9772, 2.97], [5.9502, -0.0077, 0.0], [5.9558, -0.0042, 2.9737], [5.9505, 0.0005, 5.9533], [5.961, 2.9747, 0.0], [5.9595, 2.9762, 2.9786], [5.9322, 5.9504, -0.0001], [8.935, -5.9982, 0.0], [8.9352, -5.9505, 2.9823], [8.956, -2.9735, 0.0], [8.9353, -2.9753, 2.9795], [8.9434, -2.9844, 5.9616], [8.9317, 0.0038, 0.0], [8.9363, -0.0006, 2.9811], [8.9449, -0.009, 6.03], [8.9434, 2.9854, -0.0001], [8.94, 2.9801, 2.9736], [8.9352, 2.9853, 5.9533], [8.8923, 6.0103, 0.0], [8.9436, 5.9512, 2.974], [11.9244, -5.9474, 2.9897], [11.9129, -5.954, 5.9656], [11.9143, -2.9788, 0.0], [11.9124, -2.9767, 2.9598], [11.9241, -2.9883, 5.9166], [11.9091, -0.0204, 0.0], [11.911, 0.0003, 2.9796], [11.9201, -0.0076, 5.9616], [11.9105, 2.9483, -0.0001], [11.913, 2.9817, 2.97], [11.9245, 2.9882, 5.9459], [11.924, 5.9472, 3.0191], [11.9124, 5.9589, 5.9758], [14.8803, -5.9446, 5.9566], [14.8832, -2.9888, 2.9897], [14.8897, -2.9772, 5.9656], [14.9341, 0.0005, 0.0], [14.8862, 0.0004, 2.9822], [14.8914, -0.0042, 5.9619], [14.8803, 2.991, 2.9791], [14.8951, 2.9762, 5.957], [14.8831, 5.9468, 5.9459], [17.871, -2.9753, 5.956], [17.8804, -0.0091, 2.9057], [17.872, -0.0007, 5.9545], [17.8755, 2.9798, 5.9619], [20.8466, 0.0003, 5.956]]}}}, {"form": 2, "energy, eV": {"r²SCAN": 0.08, "PBEsol": 0.07, "RPBE": 0.07}, "in r²SCAN": {"parts": ["Rh vacancy", "Al on Rh's site"], "the parts' distances from each other, from an antisite's lattice site": [5.16], "its vibrations' entropy over form 1's, with thermal expansion, in k": 0.1, "its share of these defects at 300 °C": 0.13}}, {"form": 3, "energy, eV": {"r²SCAN": 0.24, "PBEsol": 0.21, "RPBE": 0.18}, "in r²SCAN": {"parts": ["Rh vacancy", "Al on Rh's site"], "the parts' distances from each other, from an antisite's lattice site": [2.98]}}], "hops, with energies likewise": [{"hop": 1, "from form": 2, "to form": 2, "moves": ["Al goes 2.2 Å along about ⟨111⟩, from Rh's site to Al's site", "Al goes 2.2 Å along about ⟨111⟩, from Al's site to Rh's site"], "saddle, eV": {"r²SCAN": 1.03, "PBEsol": 0.88, "RPBE": 0.79}}, {"hop": 2, "from form": 1, "to form": 1, "moves": ["Al goes 2.36 Å along about ⟨1-11⟩, from Rh's site to Al's site", "Al goes 2.36 Å along about ⟨-111⟩, from Al's site to Rh's site"], "saddle, eV": {"r²SCAN": 1.29, "PBEsol": 1.14, "RPBE": 1.02}}, {"hop": 3, "from form": 3, "to form": 3, "moves": ["Al goes 3.15 Å along about ⟨100⟩, from Rh's site to Rh's site"], "saddle, eV": {"r²SCAN": 3.11, "PBEsol": 2.89, "RPBE": 2.63}}, {"hop": 4, "from form": 1, "to form": 3, "moves": ["Rh goes 3.05 Å along about ⟨010⟩, from Rh's site to Rh's site"], "saddle, eV": {"r²SCAN": 3.67, "PBEsol": 3.56, "RPBE": 3.18}, "r²SCAN Vineyard prefactor from form 1, THz": 90.0}, {"hop": 5, "from form": 1, "to form": 2, "moves": ["Rh goes 3.05 Å along about ⟨001⟩, from Rh's site to Rh's site"], "saddle, eV": {"r²SCAN": 3.7, "PBEsol": 3.62, "RPBE": 3.25}, "r²SCAN Vineyard prefactor from form 1, THz": 43.0}], "directions": {"in any direction": {"the hops in one period of r²SCAN's route, each in some orientation and sense": [4, 3, 4, 2], "limiting hop": {"r²SCAN": 4, "PBEsol": 4, "RPBE": 4}, "migration barrier, eV": {"r²SCAN": 3.67, "PBEsol": 3.56, "RPBE": 3.18, "spread": "0.49 eV, or 14% of their mean size"}, "activation energy, with its formation, eV": {"r²SCAN": 7.39, "PBEsol": 7.42, "RPBE": 6.59, "spread": "0.83 eV, or 12% of their mean size"}, "r²SCAN migration volume": 7.5, "rates": {"r²SCAN unstable mode, i THz": 3.9, "r²SCAN Vineyard prefactor from form 1, in the fixed cell, THz": 90.0, "prefactor with thermal expansion, as used, THz": 2500.0, "log10 of the passages over one such saddle each way, per second, over the number of defects in the lowest form": {"100 °C": {"r²SCAN": -34.2, "PBEsol": -32.6, "RPBE": -27.6, "spread": 6.6}, "300 °C": {"r²SCAN": -16.9, "PBEsol": -15.9, "RPBE": -12.6, "spread": 4.3}, "400 °C": {"r²SCAN": -12.1, "PBEsol": -11.2, "RPBE": -8.4, "spread": 3.7}}}, "log10 of the defect's own diffusion coefficient at 300 °C, in cm²/s": {"r²SCAN": -32.7, "PBEsol": -31.8, "RPBE": -28.5}, "limiting saddle, in r²SCAN": {"moving atoms": [{"element": "Rh", "off the straight line": 0.21, "neighbours": {"Al": "2 at 2.27, 2 at 2.39"}, "Bader charge": -1.89, "Bader volume": 24.1}], "structure": {"elements, in order": "Al55Rh52", "positions": [[10.5147, -7.4826, 1.4789], [4.5661, -1.4773, 1.5461], [4.4182, 1.4316, 1.4265], [13.3925, -7.4386, 4.4676], [13.4054, -4.4682, 1.4812], [7.4645, -4.4812, 1.4666], [7.4688, -1.486, 1.4739], [7.4418, -1.4851, 4.4317], [7.464, 1.503, 1.4718], [7.4432, 1.5175, 4.4424], [16.353, -7.4158, 7.4048], [7.4609, 4.4737, 1.4717], [16.3725, -4.5006, 4.4901], [16.3202, -1.5345, 1.5762], [10.4289, -4.4797, 1.4746], [10.4414, -4.4769, 4.4561], [10.4377, -1.4876, 1.4741], [10.4244, -1.4845, 4.4085], [10.2925, -1.5279, 7.1357], [10.4378, 1.4938, 1.4788], [10.4365, 1.4925, 4.4521], [10.5146, 1.453, 7.4567], [10.4832, 4.5579, 1.4207], [10.4413, 4.4587, 4.4796], [19.3646, -4.4797, 7.4611], [10.2926, 7.4075, 1.8], [19.3601, -1.4846, 4.5271], [13.3907, -4.4764, 4.4701], [13.3462, -4.4086, 7.5089], [13.4101, -1.4855, 1.4828], [13.4019, -1.4879, 4.4645], [13.5017, -1.4771, 7.3895], [13.4082, 1.4839, 1.477], [13.3925, 1.497, 4.468], [13.3538, 1.4315, 7.5091], [13.3462, 4.5271, 1.4266], [13.3907, 4.4592, 4.4656], [13.4054, 4.4674, 7.4544], [13.4018, 7.4477, 4.4712], [22.3457, -1.4855, 7.4529], [16.4001, -4.4812, 7.469], [16.3775, -1.4851, 4.5038], [16.4044, -1.486, 7.4618], [16.353, 1.5199, 1.5308], [16.3788, 1.5175, 4.4932], [16.3997, 1.503, 7.4638], [16.3725, 4.435, 4.4456], [16.3965, 4.4737, 7.4639], [16.3202, 7.4011, 7.3595], [19.3733, -1.4876, 7.4616], [19.3721, 1.4925, 4.4835], [19.3734, 1.4938, 7.4568], [19.4189, 4.5579, 7.5149], [22.3438, 1.4839, 7.4586], [0.0084, -0.1162, 0.0001], [2.7441, -1.5121, -0.0001], [2.9859, 0.0073, 2.9973], [2.9925, 3.0105, -0.0001], [5.9528, -5.9515, -0.0001], [5.9771, -2.9868, 0.0001], [5.9653, -2.9936, 2.9718], [5.9944, 0.0212, -0.0001], [5.9674, 0.0206, 2.973], [5.9476, 0.0058, 5.9384], [5.9601, 2.9752, 0.0], [5.9534, 2.9793, 2.9678], [5.9551, 5.9599, -0.0001], [8.9551, -6.0684, 0.0001], [8.9459, -5.9589, 2.9804], [8.9694, -2.9829, -0.0001], [8.9372, -2.9855, 2.9534], [8.897, -3.0253, 5.8865], [8.9748, 0.01, 0.0], [8.9417, 0.0093, 2.9523], [8.893, 0.0341, 5.926], [8.9666, 3.0144, -0.0001], [8.947, 2.9855, 2.9642], [8.946, 2.9767, 5.9553], [8.9197, 6.0789, 0.0001], [8.897, 5.9103, 3.0492], [11.9247, -5.9619, 2.9734], [11.9144, -5.9448, 5.9768], [11.9292, -2.9657, 0.0001], [11.9169, -2.98, 2.9545], [11.9271, -2.9899, 5.9321], [11.9457, -0.0146, 0.0], [11.9213, 0.0016, 2.9537], [11.9215, 0.0073, 5.9384], [11.9189, 2.9518, 0.0], [11.9144, 2.9909, 2.9589], [11.9247, 2.9737, 5.9622], [11.9271, 5.9457, 3.0036], [11.9169, 5.9556, 5.9812], [14.8756, -5.9479, 5.9595], [14.8763, -2.9967, 3.0018], [14.9009, -2.9936, 5.964], [14.9746, -0.003, 0.0], [14.8832, 0.0058, 2.9972], [14.9031, 0.0206, 5.9625], [14.8756, 2.9877, 2.976], [14.889, 2.9793, 5.9679], [14.8763, 5.9389, 5.9338], [17.8728, -2.9855, 5.9822], [17.8287, 0.0341, 3.0095], [17.8774, 0.0093, 5.9833], [17.8826, 2.9855, 5.9714], [20.857, 0.0016, 5.9819]]}}}}, "for reference, copper's vacancy, calculated alike": {"migration barrier, eV": {"r²SCAN": 0.81, "PBEsol": 0.82, "RPBE": 0.69}, "activation energy, with its formation, eV": {"r²SCAN": 1.96, "PBEsol": 2.07, "RPBE": 1.68}}, "run_times": ["r²SCAN relaxation of the crystal, and its stresses in each functional, in our DFT code (2 atoms): 15 s on 16 vCPUs (AMD EPYC).", "r²SCAN relaxation in our DFT code, 4 runs (107 to 108 atoms): 12 to 96 s each on 16 vCPUs (AMD EPYC, Intel Xeon).", "r²SCAN single point, with a search for lower electronic states, in our DFT code, 9 runs (107 to 108 atoms): 17 to 22 s each on one H200.", "PBEsol single point, with a search for lower electronic states, in our DFT code, 9 runs (107 to 108 atoms): 12 to 17 s each on one H200.", "RPBE single point, with a search for lower electronic states, in our DFT code, 9 runs (107 to 108 atoms): 12 to 18 s each on one H200.", "r²SCAN vibrations in our DFT code, 5 runs (107 to 108 atoms): 10 to 301 s each on one H200.", "search for forms and paths on a learned potential (107 atoms): 752 s on 16 vCPUs (AMD EPYC).", "r²SCAN single points on proposed structures in our DFT code, 3 runs (107 atoms): 21 to 152 s each on 16 vCPUs (AMD EPYC).", "r²SCAN climbing-image elastic band in our DFT code, 5 runs (107 atoms): 17 to 25 s each on one H200."]}